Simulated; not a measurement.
{"film": "amorphous Ga–Zn oxide (Ga:Zn = 2:1)", "defect": "one added O", "series": "Added O atoms in amorphous Ga–Zn oxide (Ga:Zn = 2:1), from site to site", "method": "Plane-wave PAW DFT in our DFT code, at the one k-point (¼, ¼, ¼) and at the film's own fixed lattice. r²SCAN found the structures, with the middle of a smooth cutoff at 330 eV in the searches and then at 540 eV. HSE06, DD-PBE0 and HISS are single points at those structures, at 510 eV. DD-PBE0 has 1/ε∞ = 0.313 of exact exchange, by the film's calculated ε∞, and HISS is a double range-separated hybrid. An even number of electrons was relaxed without spin, and then tested for a lower magnetic state in r²SCAN, but in the hybrids only at a peroxide's saddles with a narrow gap. \"HSE06, relaxed\" is no single point, but has each structure converged again in HSE06. At each charge DFT relaxed starting structures about the site. Where a first round of those gave a form of the wanted sort, with an even number of electrons, a learned potential proposed more. The lowest form of that sort was taken, which needn't be the lowest in the cell. Where hops were searched, it then settled, step by step, into any lower minimum that it reaches with its charge kept, either over less than 0.2 eV or, if that minimum is no hop away, by a way no higher than its lowest hop. The film wasn't annealed about it. At −2 the added O is an oxide ion like the rest, and is taken to be the one that is left over when all O are matched to the perfect film's sites by the least movement. At 0 two O are bonded, as a peroxide. The first starts lay within about 3.5 Å of the chosen O, and were followed wherever they relaxed to. The charge −1, which has one hole within 4.2 Å of the added O, was searched from their forms. A single hole counts as trapped if two atoms have at least 0.45 of its spin in r²SCAN, by Hirshfeld's moments. r²SCAN tends to spread a hole, and to distort the film too little about it. It may find none where a hybrid would, and the hybrids' single points may bind one too weakly. That, or a missed form, would make the correlation energy U too low. So a hole was also relaxed in HSE06 directly, with the metals pushed back from one O near the defect, and the spin set there. It began from r²SCAN's lowest minimum, or from the form with no hole, and r²SCAN's starts may include its result. In \"HSE06, relaxed\", levels and comparisons between sites take the lower of the two forms, unless that hole went over 4.2 Å away. Where it's over 0.1 eV the lower, those comparisons leave out the other methods' values that involve this charge, as a film's means always do. They leave out those values in every method where HSE06's hole didn't stay at the defect, and r²SCAN's lies over 0.2 eV above one that spread or went elsewhere. A hop moves the defect by over 1.5 Å, or changes which anions are bonded to each other. It keeps its charge all the way, and in r²SCAN has a barrier back of at least 0.15 eV. Ways on which the charge leaves for a band weren't aimed at, and don't count. An oxide ion often moves by pushing on the next, so any O within 3 Å of it may make that move. But where the spare's own place moves no more than 1.5 Å, it's called a rearrangement, and isn't ranked among the ion's hops. A peroxide's paths were searched without spin, so a lower one on which its two holes part would be missed. A hop's barrier is r²SCAN's highest saddle over the start, with no zero-point energy or correction for images. Where it has several, those within 0.1 eV of that one were tested too, and some lower ones, as where its prefactor is large. So was every saddle at which a peroxide's bond is over 1.6 Å long, or shared with a third O, as the hybrids raise those. Its rate adds the waiting time over any of them that lengthens the wait by a quarter or more in some method. An untested one may still be the slowest. A rate is along that one way, and counts no time in any minimum but the start. A hop's end may fall further. A single hop may be undone, so these aren't the activation energies of diffusion. Climbing-image nudged elastic bands (NEBs) ran towards the likeliest neighbouring minima. A saddle was sought at each hump, and any that converged was relaxed down both sides, until saddles, or NEBs with no hump, joined the two ends, or a few rounds had run. The lowest hops found are given, with each sort of end in turn. Rates are from harmonic transition-state theory with quantum modes and no thermal expansion, times Skodje and Truhlar's tunnelling factor for a parabolic barrier. A prefactor is one saddle's rate divided by exp(−barrier/kT), so it includes the zero-point energy, which the barrier leaves out. Every method's rate has r²SCAN's prefactor, in which any other mode within 15 cm⁻¹ of zero counts as 15. The modes are the whole cell's, at the lower cutoff. Structures and charges are r²SCAN's. A way that was still unjoined after a few rounds of NEBs was dropped, unless those put it under every joined hop, in which case more were run. In, Ga and Zn count as bonded to O, F or N within 2.65, 2.35 and 2.5 Å, and to Cl within 0.35 more. Two anions are bonded within 2.1 Å, or 2.3 with Cl. A metal's count of O leaves out an added O₂. Its bond to O is broken or made if it passes that length by 0.15 Å on both sides.", "film's_making": "The film is modelled by 8 cubic, periodic and stoichiometric cells of 168 atoms, with no surface and no hydrogen of their own. A learned potential cooled each from a melt, at 10 K/ps from 1,900 to 700 K, at no pressure. r²SCAN relaxed the cells to zero pressure, though a cube keeps a shear stress of about 1 GPa, and aged them: it put a vacancy (neutral, and +2) or a proton at each O, or a hydride beside each metal atom, relaxed, undid that and relaxed again, and kept any form that was over 0.04 eV lower with no O–O or metal–metal bond. A wider search can still find lower ones. A sputtered or ALD film isn't made so, and its structure may differ.", "known_errors": "At 14 sites of seven such defects in two compositions, r²SCAN's search was repeated with about twice the starts and paths. Two, of F and Cl in an O's place, found lower starts and hadn't ended. Of the others' 14 lowest barriers, eight stayed within 0.05 eV, and six fell, by 3 to 23%, so a lower hop is often missed. Converged again in cells four times as large, in r²SCAN at the lower cutoff, 13 barriers moved by 0.06 eV (root mean square; 4% of their mean), and one of them by about 20%. Another, which moves 26 atoms, didn't converge there. At the same structures, 94 r²SCAN barriers, none of them O₂'s, differed in VASP by 0.05 eV (root mean square; 4% of their mean), and the oxide ion's by 9%. Against the RPA at the same structures, 131 barriers of F, Cl, N₂ and the oxide ion differed by 8% in r²SCAN, 4% in HSE06, 5% in DD-PBE0 and 14% in HISS (root mean squares, over their mean of 1.3 eV). But 31 of a peroxide were on average 5% under the RPA's in r²SCAN, and 28% over it in HSE06, 33% in DD-PBE0 and 55% in HISS. These defects' prefactors weren't tested, and nor was the harmonic approximation.", "lab_check": "We know of no measured barrier or rate that is surely this defect's, so these values are unchecked.", "cell": {"atoms": "Ga48 Zn24 O96", "side_Å": 12.84, "film's_density_g/cm³": 5.08}, "site": "cell 6, site 79, an O that was chosen at random, apart from its cell's others", "charges": [{"charge": "−2", "start": {"it_is": "an oxide ion", "its_anions": [{"atom": "O", "its_metals_(and_how_many_O_each_has)": "Ga at 1.92 Å (5 O), Zn at 1.97 Å (4 O), Zn at 2.03 Å (5 O), Zn at 2.06 Å (5 O)", "Bader_charge_e": -1.31}]}, "other_charges'_lowest_forms,_with_electrons_at_the_conduction_edge": {"0": {"away_Å": 5.7, "over_this_start,_with_that_move_but_no_barrier_eV": {"r²SCAN": 2.54, "HSE06": 3.03, "DD-PBE0": 4.17, "HISS": 3.85, "HSE06, relaxed": 3.06}}, "−1": {"away_Å": 0.2, "over_this_start,_with_that_move_but_no_barrier_eV": {"r²SCAN": 1.42, "HSE06": 1.97, "DD-PBE0": 2.59, "HISS": 2.48, "HSE06, relaxed": 1.94}}}, "search": "43 relaxations at neighbouring places, 26 NEBs and 33 saddles, some of which may be the same", "hops": [{"hop": "the spare oxide ion moves on", "the_spare's_place_moves,_whichever_O_takes_it,_by_Å": 5.77, "saddles_on_the_way": 2, "film's_change": {"furthest_move": "O by 2.45 Å", "move_over_0.5_Å": "8 O and 1 Zn", "bonds_broken": "5 Ga–O and 4 Zn–O", "bonds_made": "5 Ga–O and 3 Zn–O"}, "saddle": {"its_unstable_mode_moves_most": "O", "moving_O's_metals": "Ga at 1.88 Å (5 O), Ga at 1.91 Å (5 O), Ga at 1.93 Å (4 O), Ga at 2.32 Å (5 O)", "atoms_within_3.5_Å_of_the_moving_O_xyz": "O 0.00 0.00 0.00; Ga 0.18 0.42 -1.82; Ga -1.18 1.35 0.65; Ga -0.80 -1.75 -0.01; Ga 1.65 -0.83 1.40; O -0.28 2.22 -0.95; O -0.07 -1.65 -1.82; O -1.72 -0.21 1.74; O 0.56 -2.33 1.05; O 0.83 0.38 2.54; O 1.91 0.36 -2.46; O 3.17 0.24 0.98; O -2.87 1.68 -0.17; O 2.77 -1.98 -0.58; Ga 1.59 -2.39 -1.94; O -0.94 0.97 -3.19", "imaginary_wavenumber_cm⁻¹": 57}, "end": {"it_is": "an oxide ion", "its_anions": [{"atom": "O", "its_metals_(and_how_many_O_each_has)": "Ga at 1.83 Å (4 O), Ga at 1.91 Å (5 O), Zn at 1.96 Å (4 O)", "Bader_charge_e": -1.32}]}, "end_over_the_start_eV": {"r²SCAN": 0.49, "HSE06": 0.53, "DD-PBE0": 0.58, "HISS": 0.63, "HSE06, relaxed": 0.53}, "barrier_eV": {"r²SCAN": 0.79, "HSE06": 0.84, "DD-PBE0": 0.9, "HISS": 1.0, "HSE06, relaxed": 0.84}, "barrier's_range_across_methods": {"eV": 0.21, "percent_of_their_mean": 24}, "zero-point_change_eV": -0.04, "rates": {"100 °C": {"prefactor_THz": 28.0, "log10_of_the_rate_per_second": {"r²SCAN": 2.8, "HSE06": 2.2, "DD-PBE0": 1.3, "HISS": -0.1, "HSE06, relaxed": 2.1}, "range_in_decades": 2.9}, "250 °C": {"prefactor_THz": 24.0, "log10_of_the_rate_per_second": {"r²SCAN": 5.8, "HSE06": 5.3, "DD-PBE0": 4.7, "HISS": 3.8, "HSE06, relaxed": 5.3}, "range_in_decades": 2.0}, "400 °C": {"prefactor_THz": 23.0, "log10_of_the_rate_per_second": {"r²SCAN": 7.5, "HSE06": 7.1, "DD-PBE0": 6.6, "HISS": 5.9, "HSE06, relaxed": 7.1}, "range_in_decades": 1.6}}}, {"hop": "the spare oxide ion moves on", "the_spare's_place_moves,_whichever_O_takes_it,_by_Å": 4.92, "saddles_on_the_way": 2, "film's_change": {"furthest_move": "O by 1.71 Å", "move_over_0.5_Å": "3 O and 1 Zn", "bonds_broken": "1 Ga–O and 3 Zn–O", "bonds_made": "3 Ga–O and 2 Zn–O"}, "saddle": {"its_unstable_mode_moves_most": "O", "moving_O's_metals": "Ga at 1.93 Å (5 O), Ga at 1.93 Å (5 O), Ga at 1.99 Å (5 O), Ga at 2.31 Å (5 O)", "atoms_within_3.5_Å_of_the_moving_O_xyz": "O 0.00 0.00 0.00; Ga 1.84 -0.29 -0.48; Ga -0.75 -0.44 -1.73; Ga 0.27 0.87 1.77; Ga -2.10 -0.50 0.84; O 2.06 0.83 1.14; O 1.11 -0.20 -2.25; O -1.61 1.08 1.67; O -1.88 -1.64 -0.62; O 1.76 -2.12 0.10; O -1.56 1.31 -1.91; O 0.15 -0.89 2.64; Zn 0.10 2.46 -1.35; Ga 0.80 -2.40 1.72; O -0.16 3.06 0.43", "imaginary_wavenumber_cm⁻¹": 86}, "end": {"it_is": "an oxide ion", "its_anions": [{"atom": "O", "its_metals_(and_how_many_O_each_has)": "Ga at 1.92 Å (5 O), Ga at 1.92 Å (5 O), Ga at 1.94 Å (5 O)", "Bader_charge_e": -1.34}]}, "end_over_the_start_eV": {"r²SCAN": 0.38, "HSE06": 0.42, "DD-PBE0": 0.45, "HISS": 0.47, "HSE06, relaxed": 0.39}, "barrier_eV": {"r²SCAN": 0.79, "HSE06": 0.85, "DD-PBE0": 0.9, "HISS": 0.98, "HSE06, relaxed": 0.85}, "barrier's_range_across_methods": {"eV": 0.18, "percent_of_their_mean": 21}, "zero-point_change_eV": -0.03, "rates": {"100 °C": {"prefactor_THz": 7.0, "log10_of_the_rate_per_second": {"r²SCAN": 2.1, "HSE06": 1.4, "DD-PBE0": 0.7, "HISS": -0.3, "HSE06, relaxed": 1.3}, "range_in_decades": 2.5}, "250 °C": {"prefactor_THz": 5.9, "log10_of_the_rate_per_second": {"r²SCAN": 5.1, "HSE06": 4.6, "DD-PBE0": 4.1, "HISS": 3.4, "HSE06, relaxed": 4.6}, "range_in_decades": 1.8}, "400 °C": {"prefactor_THz": 5.4, "log10_of_the_rate_per_second": {"r²SCAN": 6.8, "HSE06": 6.4, "DD-PBE0": 6.0, "HISS": 5.4, "HSE06, relaxed": 6.3}, "range_in_decades": 1.4}}}], "barriers_of_the_other_hops_that_were_found,_in_r²SCAN_at_the_lower_cutoff_eV": [0.83, 1.14, 1.28, 1.46, 1.49, 1.5, 2.15], "notes": ["While its hops were searched, it settled 0.16 eV under the first search's lowest form, in r²SCAN, and they start from there."]}, {"charge": "0", "start": {"it_is": "a peroxide ion", "bonds": ["O–O at 1.492 Å"], "its_anions": [{"atom": "O", "its_metals_(and_how_many_O_each_has)": "Ga at 1.89 Å (4 O), Ga at 2.00 Å (5 O), Zn at 2.45 Å (4 O)", "Bader_charge_e": -0.76}, {"atom": "O", "its_metals_(and_how_many_O_each_has)": "Zn at 1.97 Å (4 O), Ga at 2.07 Å (5 O)", "Bader_charge_e": -0.66}]}, "other_charges'_lowest_forms,_with_electrons_at_the_conduction_edge": {"−1": {"away_Å": 5.9, "over_this_start,_with_that_move_but_no_barrier_eV": {"r²SCAN": -1.12, "HSE06": -1.06, "DD-PBE0": -1.59, "HISS": -1.37, "HSE06, relaxed": -1.11}}, "−2": {"away_Å": 5.7, "over_this_start,_with_that_move_but_no_barrier_eV": {"r²SCAN": -2.54, "HSE06": -3.03, "DD-PBE0": -4.17, "HISS": -3.85, "HSE06, relaxed": -3.06}}}, "search": "36 relaxations at neighbouring places, 12 NEBs and 17 saddles, some of which may be the same", "hops": [{"hop": "the O–O bond passes to another pair of O", "saddles_on_the_way": 1, "film's_change": {"furthest_move": "O by 2.25 Å", "move_over_0.5_Å": "3 O", "bonds_broken": "3 Ga–O", "bonds_made": "3 Ga–O"}, "saddle": {"its_unstable_mode_moves_most": "O", "bonds": ["O–O at 1.787 Å", "O–O at 2.097 Å"], "its_anions": [{"atom": "O", "its_metals_(and_how_many_O_each_has)": "Ga at 1.85 Å (4 O), Ga at 1.95 Å (5 O)", "Bader_charge_e": -0.91}, {"atom": "O", "its_metals_(and_how_many_O_each_has)": "Ga at 1.87 Å (5 O), Ga at 1.90 Å (5 O)", "Bader_charge_e": -0.74}, {"atom": "O", "its_metals_(and_how_many_O_each_has)": "Zn at 1.90 Å (3 O), Ga at 1.96 Å (5 O), Ga at 2.04 Å (5 O)", "Bader_charge_e": -1.1}], "moving_O's_metals": "Ga at 1.87 Å (5 O), Ga at 1.90 Å (5 O)", "atoms_within_3.5_Å_of_the_moving_O_xyz": "O 0.00 0.00 0.00; O 0.20 1.60 0.76; Ga 1.74 0.67 0.01; Ga -1.39 -0.22 -1.28; O 0.08 -1.63 -1.31; O -2.23 1.35 -0.43; Ga -0.84 1.27 2.25; Zn 0.65 -2.68 0.18; O 2.50 -0.75 0.96; O -0.77 -0.51 2.75; O -0.46 0.36 -2.84; O 2.33 -0.16 -1.73; O -1.13 -2.80 0.93; Ga 1.01 -0.89 -2.86; Ga -1.98 -1.72 2.12; O -2.80 -1.34 -1.55", "imaginary_wavenumber_cm⁻¹": 247}, "end": {"it_is": "a peroxide ion", "bonds": ["O–O at 1.481 Å"], "its_anions": [{"atom": "O", "its_metals_(and_how_many_O_each_has)": "Ga at 1.88 Å (4 O), Ga at 1.89 Å (5 O)", "Bader_charge_e": -0.79}, {"atom": "O", "its_metals_(and_how_many_O_each_has)": "Zn at 2.05 Å (4 O)", "Bader_charge_e": -0.64}]}, "end_over_the_start_eV": {"r²SCAN": 0.2, "HSE06": 0.14, "DD-PBE0": 0.13, "HISS": 0.08, "HSE06, relaxed": 0.14}, "barrier_eV": {"r²SCAN": 1.36, "HSE06": 1.74, "DD-PBE0": 1.87, "HISS": 2.05, "HSE06, relaxed": 1.77}, "barrier's_range_across_methods": {"eV": 0.69, "percent_of_their_mean": 39}, "zero-point_change_eV": -0.03, "rates": {"100 °C": {"prefactor_THz": 10.0, "log10_of_the_rate_per_second": {"r²SCAN": -5.4, "HSE06": -10.5, "DD-PBE0": -12.3, "HISS": -14.7, "HSE06, relaxed": -10.9}, "range_in_decades": 9.3}, "250 °C": {"prefactor_THz": 9.3, "log10_of_the_rate_per_second": {"r²SCAN": -0.2, "HSE06": -3.8, "DD-PBE0": -5.1, "HISS": -6.8, "HSE06, relaxed": -4.1}, "range_in_decades": 6.7}, "400 °C": {"prefactor_THz": 8.9, "log10_of_the_rate_per_second": {"r²SCAN": 2.8, "HSE06": -0.1, "DD-PBE0": -1.1, "HISS": -2.4, "HSE06, relaxed": -0.3}, "range_in_decades": 5.2}}}], "barriers_of_the_other_hops_that_were_found,_in_r²SCAN_at_the_lower_cutoff_eV": [1.44, 1.53, 2.44, 2.63], "notes": ["In r²SCAN, HSE06, DD-PBE0, HISS and relaxed HSE06, another charge's lowest form lies under the top of every hop that was found, so it may sooner change its charge in a film that has free electrons. Doing so in place may take more."]}], "note_on_the_runs": "A run of rough relaxations has up to four, with the time of all and the steps of the longest.", "run_times": ["rough r²SCAN relaxations of a search, in our DFT code, 21 runs (169 atoms): 224 to 1,905 s each on 4 vCPUs (AMD EPYC, AMD EPYC 9755, Intel Xeon).", "rough r²SCAN bands, with their saddles and descents, in our DFT code, 38 runs (169 atoms): 353 to 2,961 s each on 4 vCPUs (AMD EPYC, AMD EPYC 9755, Intel Xeon).", "r²SCAN saddle search and single point, in our DFT code, 3 runs (169 atoms): 262 to 464 s each on 8 vCPUs (AMD EPYC 9755, Intel Xeon).", "single points in HSE06, DD-PBE0, HISS, with the search for lower states, in our DFT code, 6 runs (169 atoms): 36 to 38 s each on one H100.", "HSE06 saddle search and single point, in our DFT code, 3 runs (169 atoms): 23 to 26 s each on one H100.", "r²SCAN relaxation and single point, in our DFT code, 3 runs (169 atoms): 221 to 240 s each on 8 vCPUs (AMD EPYC, Intel Xeon).", "HSE06 relaxation and single point, in our DFT code, 3 runs (169 atoms): 21 to 23 s each on one H100.", "the whole cell's rough r²SCAN force constants, by finite differences, in our DFT code, 5 runs (169 atoms): 154 to 168 s each on one H100."]}